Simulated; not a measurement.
{"series": "Solutes and the host's own atoms diffusing along the Σ9 (114)[1-10] symmetric tilt boundary of Mo (bcc)", "what_changes": "the moving element", "about": "These values are gathered from the members' own records, and the series may have further members that aren't given here. A pair of members is compared in the methods that have both. The methods disagree on it if two put it in opposite orders, each by more than any stated margin, and it's otherwise too close to tell if one is within that margin. Signs are counted likewise. A percentage is null where the mean size is within the margin. Agreement between methods doesn't show that they're right.", "quantities": [{"quantity": "activation energy in the easiest direction, in eV", "methods_and_checks": [{"for": ["H", "Li", "Be", "B", "C", "N", "O", "F", "Na", "Mg", "Al", "Si", "P", "S", "Cl", "Ar", "Ca", "Sc", "Ti", "V", "Ni", "Cu", "Zn", "Ga", "Ge", "As", "Se", "Y", "Zr", "Nb", "Mo's own atoms", "Ru", "Rh", "Pd", "Ag", "In", "Sn", "Sb", "La", "Hf", "Ta", "W", "Re", "Os", "Ir", "Pt", "Au", "Pb", "Bi"], "about": "r²SCAN forms and saddles in the DFT code, from a learned potential's search, with the other methods as single points on those structures, scaled to their own lattices. They're at 0 K, with one defect in a small periodic cell. Each activation energy counts from the lowest state in its own cell, so a boundary that binds the mover can have a higher one than the crystal and still carry more. H, B, C, N and O were made to travel only as interstitials. This sort missed its lab check, of activation energies in metals. Differences between guests in one metal were off by 0.41 eV, or 148% of their measured size. Differences between metals' self-diffusion were off by 0.50 eV, or 54% of their measured size. Most guests' measurements are of the triple product, which includes segregation, and were compared with the route's top over the guest in the perfect crystal. The median of three of our higher-energy boundaries stood for a polycrystal. Each was taken in its easiest direction, though a real polycrystal needs the harder ones too."}, {"for": ["Cr", "Mn", "Fe"], "about": "r²SCAN forms and saddles in the DFT code, from a learned potential's search, with the other methods as single points on those structures, scaled to their own lattices. They're at 0 K, with one defect in a small periodic cell. Each activation energy counts from the lowest state in its own cell, so a boundary that binds the mover can have a higher one than the crystal and still carry more. H, B, C, N and O were made to travel only as interstitials. This sort missed its lab check, of activation energies in metals. Differences between guests in one metal were off by 0.41 eV, or 148% of their measured size. Differences between metals' self-diffusion were off by 0.50 eV, or 54% of their measured size. Most guests' measurements are of the triple product, which includes segregation, and were compared with the route's top over the guest in the perfect crystal. The median of three of our higher-energy boundaries stood for a polycrystal. Each was taken in its easiest direction, though a real polycrystal needs the harder ones too."}], "members": [{"member": "H", "r²SCAN": 0.27, "PBEsol": 0.31, "RPBE": 0.24}, {"member": "Li", "r²SCAN": 1.37, "PBEsol": 1.31, "RPBE": 1.37}, {"member": "Be", "r²SCAN": 1.46, "PBEsol": 1.41, "RPBE": 1.29}, {"member": "B", "r²SCAN": 1.91, "PBEsol": 1.93, "RPBE": 1.82}, {"member": "C", "r²SCAN": 1.65, "PBEsol": 1.77, "RPBE": 1.59}, {"member": "N", "r²SCAN": 1.31, "PBEsol": 1.41, "RPBE": 1.16}, {"member": "O", "r²SCAN": 0.89, "PBEsol": 0.85, "RPBE": 0.8}, {"member": "F", "r²SCAN": 0.8, "PBEsol": 0.77, "RPBE": 0.76}, {"member": "Na", "note": "For Na as an interstitial, or on a site beside an interstitial Mo atom, at the boundary: its highest hop along [1-10] moves 4 atoms at once, by 8.1 Å in all, in a cell only 8.9 Å wide, so its barrier may depend on that width.", "r²SCAN": 3.06, "PBEsol": 3.0, "RPBE": 3.02}, {"member": "Mg", "note": "For Mg as an interstitial, or on a site beside an interstitial Mo atom, at the boundary: its highest hop along [1-10] moves 4 atoms at once, by 8.3 Å in all, in a cell only 8.9 Å wide, so its barrier may depend on that width.", "r²SCAN": 3.03, "PBEsol": 2.97, "RPBE": 2.91}, {"member": "Al", "r²SCAN": 2.27, "PBEsol": 2.19, "RPBE": 2.07}, {"member": "Si", "r²SCAN": 2.13, "PBEsol": 2.08, "RPBE": 1.91}, {"member": "P", "r²SCAN": 1.57, "PBEsol": 1.59, "RPBE": 1.4}, {"member": "S", "r²SCAN": 1.32, "PBEsol": 1.28, "RPBE": 1.21}, {"member": "Cl", "r²SCAN": 1.31, "PBEsol": 1.23, "RPBE": 1.23}, {"member": "Ar", "r²SCAN": 2.46, "PBEsol": 2.22, "RPBE": 2.51}, {"member": "Ca", "r²SCAN": 3.75, "PBEsol": 3.77, "RPBE": 3.5}, {"member": "Sc", "r²SCAN": 3.76, "PBEsol": 3.79, "RPBE": 3.48}, {"member": "Ti", "note": "For Ti as an interstitial, or on a site beside an interstitial Mo atom, at the boundary: its highest hop along [1-10] moves 4 atoms at once, by 7.7 Å in all, in a cell only 8.9 Å wide, so its barrier may depend on that width.", "r²SCAN": 2.67, "PBEsol": 2.5, "RPBE": 2.54}, {"member": "V", "r²SCAN": 1.78, "PBEsol": 1.75, "RPBE": 1.71}, {"member": "Cr", "r²SCAN": 1.75, "PBEsol": 1.69, "RPBE": 1.63}, {"member": "Mn", "r²SCAN": 1.72, "PBEsol": 1.66, "RPBE": 1.58}, {"member": "Fe", "r²SCAN": 1.73, "PBEsol": 1.67, "RPBE": 1.57}, {"member": "Ni", "r²SCAN": 1.73, "PBEsol": 1.73, "RPBE": 1.61}, {"member": "Cu", "r²SCAN": 1.79, "PBEsol": 1.78, "RPBE": 1.64}, {"member": "Zn", "r²SCAN": 2.02, "PBEsol": 1.99, "RPBE": 1.86}, {"member": "Ga", "r²SCAN": 2.22, "PBEsol": 2.16, "RPBE": 2.02}, {"member": "Ge", "r²SCAN": 2.22, "PBEsol": 2.16, "RPBE": 2.01}, {"member": "As", "r²SCAN": 2.03, "PBEsol": 2.0, "RPBE": 1.83}, {"member": "Se", "r²SCAN": 1.76, "PBEsol": 1.77, "RPBE": 1.59}, {"member": "Y", "note": "For Y in place of Mo, with one Mo vacancy, at the boundary: at its highest point along [1-10] the two sides have sheared by 0.6 Å, which one defect couldn't do to a wide boundary, so that barrier may depend on the cell's width. For Y as an interstitial, or on a site beside an interstitial Mo atom, at the boundary: in this narrow cell it can travel through its periodic image, by a closed row of displaced atoms or by leaving a part of itself behind, which is no lone defect's route. Such forms, and the hops whose proposed paths do so, were set aside. ", "r²SCAN": 3.69, "PBEsol": 3.53, "RPBE": 3.38}, {"member": "Zr", "note": "For Zr as an interstitial, or on a site beside an interstitial Mo atom, at the boundary: in this narrow cell it can travel through its periodic image, by a closed row of displaced atoms or by leaving a part of itself behind, which is no lone defect's route. Such forms, and the hops whose proposed paths do so, were set aside. ", "r²SCAN": 3.96, "PBEsol": 3.99, "RPBE": 3.67}, {"member": "Nb", "note": "For Nb as an interstitial, or on a site beside an interstitial Mo atom, at the boundary: its highest hop along [1-10] moves 5 atoms at once, by 9.2 Å in all, in a cell only 8.9 Å wide, so its barrier may depend on that width.", "r²SCAN": 3.31, "PBEsol": 3.14, "RPBE": 3.04}, {"member": "Mo's own atoms", "r²SCAN": 2.1, "PBEsol": 1.99, "RPBE": 1.91}, {"member": "Ru", "r²SCAN": 2.14, "PBEsol": 2.11, "RPBE": 1.99}, {"member": "Rh", "r²SCAN": 2.1, "PBEsol": 2.09, "RPBE": 1.95}, {"member": "Pd", "r²SCAN": 2.06, "PBEsol": 2.06, "RPBE": 1.91}, {"member": "Ag", "r²SCAN": 2.26, "PBEsol": 2.21, "RPBE": 2.14}, {"member": "In", "note": "For In as an interstitial, or on a site beside an interstitial Mo atom, at the boundary: its highest hop along [1-10] moves 4 atoms at once, by 7.0 Å in all, in a cell only 8.9 Å wide, so its barrier may depend on that width.", "r²SCAN": 3.18, "PBEsol": 3.07, "RPBE": 3.02}, {"member": "Sn", "note": "For Sn as an interstitial, or on a site beside an interstitial Mo atom, at the boundary: its highest hop along [1-10] moves 5 atoms at once, by 9.0 Å in all, in a cell only 8.9 Å wide, so its barrier may depend on that width.", "r²SCAN": 2.81, "PBEsol": 2.74, "RPBE": 2.63}, {"member": "Sb", "r²SCAN": 2.43, "PBEsol": 2.37, "RPBE": 2.3}, {"member": "La", "r²SCAN": 3.44, "PBEsol": 3.49, "RPBE": 3.23}, {"member": "Hf", "r²SCAN": 4.13, "PBEsol": 4.13, "RPBE": 3.81}, {"member": "Ta", "note": "For Ta as an interstitial, or on a site beside an interstitial Mo atom, at the boundary: its highest hop along [1-10] moves 5 atoms at once, by 9.2 Å in all, in a cell only 8.9 Å wide, so its barrier may depend on that width.", "r²SCAN": 3.42, "PBEsol": 3.29, "RPBE": 3.18}, {"member": "W", "r²SCAN": 2.61, "PBEsol": 2.58, "RPBE": 2.47}, {"member": "Re", "r²SCAN": 2.58, "PBEsol": 2.55, "RPBE": 2.42}, {"member": "Os", "r²SCAN": 2.56, "PBEsol": 2.5, "RPBE": 2.38}, {"member": "Ir", "r²SCAN": 2.52, "PBEsol": 2.48, "RPBE": 2.33}, {"member": "Pt", "r²SCAN": 2.44, "PBEsol": 2.4, "RPBE": 2.25}, {"member": "Au", "r²SCAN": 2.24, "PBEsol": 2.18, "RPBE": 2.12}, {"member": "Pb", "note": "For Pb as an interstitial, or on a site beside an interstitial Mo atom, at the boundary: its highest hop along [1-10] moves 4 atoms at once, by 8.1 Å in all, in a cell only 8.9 Å wide, so its barrier may depend on that width.", "r²SCAN": 3.25, "PBEsol": 3.19, "RPBE": 3.08}, {"member": "Bi", "note": "For Bi as an interstitial, or on a site beside an interstitial Mo atom, at the boundary: its highest hop along [1-10] moves 7 atoms at once, by 9.0 Å in all, in a cell only 8.9 Å wide, so its barrier may depend on that width.", "r²SCAN": 3.05, "PBEsol": 3.04, "RPBE": 2.9}], "agreement": {"margin": 0.05, "PBEsol against r²SCAN": {"on_each_member's_sign": {"agree": 52, "disagree": 0}, "on_each_pair's_order": {"agree": 1246, "disagree": 5, "too_close_to_tell": 75}, "mean_difference": -0.0413, "mean_absolute_difference_as_percent_of_the_mean_size": 2.5, "mean_absolute_difference_in_changes_between_members_as_percent_of_their_mean_size": 7.1}, "RPBE against r²SCAN": {"on_each_member's_sign": {"agree": 52, "disagree": 0}, "on_each_pair's_order": {"agree": 1245, "disagree": 4, "too_close_to_tell": 77}, "mean_difference": -0.155, "mean_absolute_difference_as_percent_of_the_mean_size": 6.8, "mean_absolute_difference_in_changes_between_members_as_percent_of_their_mean_size": 8.7}}}, {"quantity": "segregation energy of the lowest state, in eV (negative where it's bound)", "methods_and_checks": [{"for": ["H", "Li", "Be", "B", "C", "N", "O", "F", "Na", "Mg", "Al", "Si", "P", "S", "Cl", "Ar", "Ca", "Sc", "Ti", "V", "Ni", "Cu", "Zn", "Ga", "Ge", "As", "Se", "Y", "Zr", "Nb", "Ru", "Rh", "Pd", "Ag", "In", "Sn", "Sb", "La", "Hf", "Ta", "W", "Re", "Os", "Ir", "Pt", "Au", "Pb", "Bi"], "about": "r²SCAN forms and saddles in the DFT code, from a learned potential's search, with the other methods as single points on those structures, scaled to their own lattices. They're at 0 K, with one defect in a small periodic cell. Each activation energy counts from the lowest state in its own cell, so a boundary that binds the mover can have a higher one than the crystal and still carry more. H, B, C, N and O were made to travel only as interstitials. This sort missed its lab check, of activation energies in metals. Differences between guests in one metal were off by 0.41 eV, or 148% of their measured size. Differences between metals' self-diffusion were off by 0.50 eV, or 54% of their measured size. Most guests' measurements are of the triple product, which includes segregation, and were compared with the route's top over the guest in the perfect crystal. The median of three of our higher-energy boundaries stood for a polycrystal. Each was taken in its easiest direction, though a real polycrystal needs the harder ones too."}, {"for": ["Cr", "Mn", "Fe"], "about": "r²SCAN forms and saddles in the DFT code, from a learned potential's search, with the other methods as single points on those structures, scaled to their own lattices. They're at 0 K, with one defect in a small periodic cell. Each activation energy counts from the lowest state in its own cell, so a boundary that binds the mover can have a higher one than the crystal and still carry more. H, B, C, N and O were made to travel only as interstitials. This sort missed its lab check, of activation energies in metals. Differences between guests in one metal were off by 0.41 eV, or 148% of their measured size. Differences between metals' self-diffusion were off by 0.50 eV, or 54% of their measured size. Most guests' measurements are of the triple product, which includes segregation, and were compared with the route's top over the guest in the perfect crystal. The median of three of our higher-energy boundaries stood for a polycrystal. Each was taken in its easiest direction, though a real polycrystal needs the harder ones too."}], "members": [{"member": "H", "r²SCAN": -0.89, "PBEsol": -0.97, "RPBE": -0.84}, {"member": "Li", "r²SCAN": -0.72, "PBEsol": -0.57, "RPBE": -0.62}, {"member": "Be", "r²SCAN": -1.23, "PBEsol": -1.14, "RPBE": -1.05}, {"member": "B", "r²SCAN": -3.45, "PBEsol": -3.47, "RPBE": -3.19}, {"member": "C", "r²SCAN": -2.73, "PBEsol": -2.77, "RPBE": -2.5}, {"member": "N", "r²SCAN": -2.25, "PBEsol": -2.26, "RPBE": -2.03}, {"member": "O", "note": "For O as an interstitial, in the perfect crystal: its path is nearly flat, and in r²SCAN, PBEsol and RPBE the point that the search took for its top lies under its lowest form, so the energies count from that point, and the barrier is the size of their difference.", "r²SCAN": -2.42, "PBEsol": -2.36, "RPBE": -2.2}, {"member": "F", "r²SCAN": -2.78, "PBEsol": -2.67, "RPBE": -2.52}, {"member": "Na", "note": "For Na as an interstitial, or on a site beside an interstitial Mo atom, at the boundary: its highest hop along [1-10] moves 4 atoms at once, by 8.1 Å in all, in a cell only 8.9 Å wide, so its barrier may depend on that width.", "r²SCAN": -1.75, "PBEsol": -1.6, "RPBE": -1.66}, {"member": "Mg", "note": "For Mg as an interstitial, or on a site beside an interstitial Mo atom, at the boundary: its highest hop along [1-10] moves 4 atoms at once, by 8.3 Å in all, in a cell only 8.9 Å wide, so its barrier may depend on that width.", "r²SCAN": -1.1, "PBEsol": -1.07, "RPBE": -1.07}, {"member": "Al", "r²SCAN": -0.45, "PBEsol": -0.38, "RPBE": -0.36}, {"member": "Si", "r²SCAN": -1.31, "PBEsol": -1.2, "RPBE": -1.18}, {"member": "P", "r²SCAN": -2.12, "PBEsol": -1.97, "RPBE": -1.92}, {"member": "S", "r²SCAN": -2.85, "PBEsol": -2.54, "RPBE": -2.55}, {"member": "Cl", "r²SCAN": -2.59, "PBEsol": -2.32, "RPBE": -2.22}, {"member": "Ar", "r²SCAN": -2.71, "PBEsol": -2.24, "RPBE": -2.44}, {"member": "Ca", "r²SCAN": -2.54, "PBEsol": -2.35, "RPBE": -2.42}, {"member": "Sc", "r²SCAN": -1.38, "PBEsol": -1.27, "RPBE": -1.31}, {"member": "Ti", "note": "For Ti as an interstitial, or on a site beside an interstitial Mo atom, at the boundary: its highest hop along [1-10] moves 4 atoms at once, by 7.7 Å in all, in a cell only 8.9 Å wide, so its barrier may depend on that width.", "r²SCAN": -0.25, "PBEsol": -0.2, "RPBE": -0.26}, {"member": "V", "r²SCAN": -0.11, "PBEsol": -0.12, "RPBE": -0.06}, {"member": "Cr", "r²SCAN": -0.73, "PBEsol": -0.74, "RPBE": -0.65}, {"member": "Mn", "r²SCAN": -0.61, "PBEsol": -1.14, "RPBE": -0.82}, {"member": "Fe", "r²SCAN": -0.8, "PBEsol": -1.22, "RPBE": -0.92}, {"member": "Ni", "r²SCAN": -1.5, "PBEsol": -1.44, "RPBE": -1.27}, {"member": "Cu", "r²SCAN": -1.08, "PBEsol": -1.02, "RPBE": -0.87}, {"member": "Zn", "r²SCAN": -0.73, "PBEsol": -0.66, "RPBE": -0.56}, {"member": "Ga", "r²SCAN": -0.81, "PBEsol": -0.73, "RPBE": -0.66}, {"member": "Ge", "r²SCAN": -1.18, "PBEsol": -1.07, "RPBE": -1.02}, {"member": "As", "r²SCAN": -1.6, "PBEsol": -1.45, "RPBE": -1.41}, {"member": "Se", "r²SCAN": -1.84, "PBEsol": -1.64, "RPBE": -1.59}, {"member": "Y", "note": "For Y in place of Mo, with one Mo vacancy, at the boundary: at its highest point along [1-10] the two sides have sheared by 0.6 Å, which one defect couldn't do to a wide boundary, so that barrier may depend on the cell's width. For Y as an interstitial, or on a site beside an interstitial Mo atom, at the boundary: in this narrow cell it can travel through its periodic image, by a closed row of displaced atoms or by leaving a part of itself behind, which is no lone defect's route. Such forms, and the hops whose proposed paths do so, were set aside. ", "r²SCAN": -2.62, "PBEsol": -2.44, "RPBE": -2.46}, {"member": "Zr", "note": "For Zr as an interstitial, or on a site beside an interstitial Mo atom, at the boundary: in this narrow cell it can travel through its periodic image, by a closed row of displaced atoms or by leaving a part of itself behind, which is no lone defect's route. Such forms, and the hops whose proposed paths do so, were set aside. ", "r²SCAN": -1.52, "PBEsol": -1.42, "RPBE": -1.4}, {"member": "Nb", "note": "For Nb as an interstitial, or on a site beside an interstitial Mo atom, at the boundary: its highest hop along [1-10] moves 5 atoms at once, by 9.2 Å in all, in a cell only 8.9 Å wide, so its barrier may depend on that width.", "r²SCAN": -0.55, "PBEsol": -0.52, "RPBE": -0.49}, {"member": "Ru", "r²SCAN": -1.17, "PBEsol": -1.12, "RPBE": -1.06}, {"member": "Rh", "r²SCAN": -1.34, "PBEsol": -1.28, "RPBE": -1.19}, {"member": "Pd", "r²SCAN": -1.1, "PBEsol": -1.05, "RPBE": -0.96}, {"member": "Ag", "r²SCAN": -1.35, "PBEsol": -1.25, "RPBE": -1.33}, {"member": "In", "note": "For In as an interstitial, or on a site beside an interstitial Mo atom, at the boundary: its highest hop along [1-10] moves 4 atoms at once, by 7.0 Å in all, in a cell only 8.9 Å wide, so its barrier may depend on that width.", "r²SCAN": -1.45, "PBEsol": -1.41, "RPBE": -1.44}, {"member": "Sn", "note": "For Sn as an interstitial, or on a site beside an interstitial Mo atom, at the boundary: its highest hop along [1-10] moves 5 atoms at once, by 9.0 Å in all, in a cell only 8.9 Å wide, so its barrier may depend on that width.", "r²SCAN": -1.23, "PBEsol": -1.23, "RPBE": -1.23}, {"member": "Sb", "r²SCAN": -1.09, "PBEsol": -1.1, "RPBE": -1.1}, {"member": "La", "r²SCAN": -3.15, "PBEsol": -2.87, "RPBE": -2.98}, {"member": "Hf", "r²SCAN": -1.27, "PBEsol": -1.22, "RPBE": -1.23}, {"member": "Ta", "note": "For Ta as an interstitial, or on a site beside an interstitial Mo atom, at the boundary: its highest hop along [1-10] moves 5 atoms at once, by 9.2 Å in all, in a cell only 8.9 Å wide, so its barrier may depend on that width.", "r²SCAN": -0.4, "PBEsol": -0.41, "RPBE": -0.39}, {"member": "W", "r²SCAN": 0.0, "PBEsol": 0.0, "RPBE": 0.0}, {"member": "Re", "r²SCAN": -0.56, "PBEsol": -0.53, "RPBE": -0.53}, {"member": "Os", "r²SCAN": -1.15, "PBEsol": -1.1, "RPBE": -1.08}, {"member": "Ir", "r²SCAN": -1.48, "PBEsol": -1.41, "RPBE": -1.36}, {"member": "Pt", "r²SCAN": -1.4, "PBEsol": -1.32, "RPBE": -1.26}, {"member": "Au", "r²SCAN": -1.33, "PBEsol": -1.27, "RPBE": -1.31}, {"member": "Pb", "note": "For Pb as an interstitial, or on a site beside an interstitial Mo atom, at the boundary: its highest hop along [1-10] moves 4 atoms at once, by 8.1 Å in all, in a cell only 8.9 Å wide, so its barrier may depend on that width.", "r²SCAN": -1.9, "PBEsol": -1.87, "RPBE": -1.88}, {"member": "Bi", "note": "For Bi as an interstitial, or on a site beside an interstitial Mo atom, at the boundary: its highest hop along [1-10] moves 7 atoms at once, by 9.0 Å in all, in a cell only 8.9 Å wide, so its barrier may depend on that width.", "r²SCAN": -1.97, "PBEsol": -1.96, "RPBE": -1.95}], "agreement": {"margin": 0.05, "PBEsol against r²SCAN": {"on_each_member's_sign": {"agree": 50, "disagree": 0, "too_close_to_tell": 1}, "on_each_pair's_order": {"agree": 1162, "disagree": 24, "too_close_to_tell": 89}, "mean_difference": 0.0624, "mean_absolute_difference_as_percent_of_the_mean_size": 7.3, "mean_absolute_difference_in_changes_between_members_as_percent_of_their_mean_size": 14.7}, "RPBE against r²SCAN": {"on_each_member's_sign": {"agree": 50, "disagree": 0, "too_close_to_tell": 1}, "on_each_pair's_order": {"agree": 1179, "disagree": 8, "too_close_to_tell": 88}, "mean_difference": 0.113, "mean_absolute_difference_as_percent_of_the_mean_size": 8.6, "mean_absolute_difference_in_changes_between_members_as_percent_of_their_mean_size": 13.1}}}, {"quantity": "activation energy in the easiest direction less the perfect crystal's, in eV", "methods_and_checks": [{"for": ["H", "Li", "Be", "B", "C", "N", "O", "F", "Na", "Mg", "Al", "Si", "P", "S", "Cl", "Ar", "Ca", "Sc", "Ti", "V", "Ni", "Cu", "Zn", "Ga", "Ge", "As", "Se", "Y", "Zr", "Nb", "Mo's own atoms", "Ru", "Rh", "Pd", "Ag", "In", "Sn", "Sb", "La", "Hf", "Ta", "W", "Re", "Os", "Ir", "Pt", "Au", "Pb", "Bi"], "about": "r²SCAN forms and saddles in the DFT code, from a learned potential's search, with the other methods as single points on those structures, scaled to their own lattices. They're at 0 K, with one defect in a small periodic cell. Each activation energy counts from the lowest state in its own cell, so a boundary that binds the mover can have a higher one than the crystal and still carry more. H, B, C, N and O were made to travel only as interstitials. This sort missed its lab check, of activation energies in metals. Differences between guests in one metal were off by 0.41 eV, or 148% of their measured size. Differences between metals' self-diffusion were off by 0.50 eV, or 54% of their measured size. Most guests' measurements are of the triple product, which includes segregation, and were compared with the route's top over the guest in the perfect crystal. The median of three of our higher-energy boundaries stood for a polycrystal. Each was taken in its easiest direction, though a real polycrystal needs the harder ones too."}, {"for": ["Cr", "Mn", "Fe"], "about": "r²SCAN forms and saddles in the DFT code, from a learned potential's search, with the other methods as single points on those structures, scaled to their own lattices. They're at 0 K, with one defect in a small periodic cell. Each activation energy counts from the lowest state in its own cell, so a boundary that binds the mover can have a higher one than the crystal and still carry more. H, B, C, N and O were made to travel only as interstitials. This sort missed its lab check, of activation energies in metals. Differences between guests in one metal were off by 0.41 eV, or 148% of their measured size. Differences between metals' self-diffusion were off by 0.50 eV, or 54% of their measured size. Most guests' measurements are of the triple product, which includes segregation, and were compared with the route's top over the guest in the perfect crystal. The median of three of our higher-energy boundaries stood for a polycrystal. Each was taken in its easiest direction, though a real polycrystal needs the harder ones too."}], "members": [{"member": "H", "r²SCAN": 0.1, "PBEsol": 0.15, "RPBE": 0.08}, {"member": "Li", "r²SCAN": -3.03, "PBEsol": -2.95, "RPBE": -2.59}, {"member": "Be", "r²SCAN": -2.5, "PBEsol": -2.56, "RPBE": -2.43}, {"member": "B", "r²SCAN": 0.63, "PBEsol": 0.69, "RPBE": 0.62}, {"member": "C", "r²SCAN": 0.33, "PBEsol": 0.44, "RPBE": 0.35}, {"member": "N", "r²SCAN": 0.52, "PBEsol": 0.62, "RPBE": 0.48}, {"member": "O", "note": "For O as an interstitial, in the perfect crystal: its path is nearly flat, and in r²SCAN, PBEsol and RPBE the point that the search took for its top lies under its lowest form, so the energies count from that point, and the barrier is the size of their difference.", "r²SCAN": 0.86, "PBEsol": 0.78, "RPBE": 0.7}, {"member": "F", "r²SCAN": 0.23, "PBEsol": 0.12, "RPBE": 0.05}, {"member": "Na", "note": "For Na as an interstitial, or on a site beside an interstitial Mo atom, at the boundary: its highest hop along [1-10] moves 4 atoms at once, by 8.1 Å in all, in a cell only 8.9 Å wide, so its barrier may depend on that width.", "r²SCAN": -1.09, "PBEsol": -1.01, "RPBE": -0.7}, {"member": "Mg", "note": "For Mg as an interstitial, or on a site beside an interstitial Mo atom, at the boundary: its highest hop along [1-10] moves 4 atoms at once, by 8.3 Å in all, in a cell only 8.9 Å wide, so its barrier may depend on that width.", "r²SCAN": -1.28, "PBEsol": -1.17, "RPBE": -0.95}, {"member": "Al", "r²SCAN": -2.18, "PBEsol": -2.08, "RPBE": -1.92}, {"member": "Si", "r²SCAN": -2.1, "PBEsol": -2.0, "RPBE": -1.87}, {"member": "P", "r²SCAN": -2.47, "PBEsol": -2.31, "RPBE": -2.22}, {"member": "S", "r²SCAN": -1.57, "PBEsol": -1.83, "RPBE": -1.54}, {"member": "Cl", "r²SCAN": -1.76, "PBEsol": -1.93, "RPBE": -1.77}, {"member": "Ar", "r²SCAN": -1.29, "PBEsol": -1.57, "RPBE": -0.94}, {"member": "Ca", "r²SCAN": -0.34, "PBEsol": -0.2, "RPBE": -0.17}, {"member": "Sc", "r²SCAN": -0.61, "PBEsol": -0.42, "RPBE": -0.44}, {"member": "Ti", "note": "For Ti as an interstitial, or on a site beside an interstitial Mo atom, at the boundary: its highest hop along [1-10] moves 4 atoms at once, by 7.7 Å in all, in a cell only 8.9 Å wide, so its barrier may depend on that width.", "r²SCAN": -1.89, "PBEsol": -1.89, "RPBE": -1.55}, {"member": "V", "r²SCAN": -2.8, "PBEsol": -2.65, "RPBE": -2.38}, {"member": "Cr", "r²SCAN": -2.56, "PBEsol": -2.44, "RPBE": -2.23}, {"member": "Mn", "r²SCAN": -2.64, "PBEsol": -2.36, "RPBE": -2.25}, {"member": "Fe", "r²SCAN": -2.59, "PBEsol": -2.36, "RPBE": -2.24}, {"member": "Ni", "r²SCAN": -2.31, "PBEsol": -2.13, "RPBE": -2.02}, {"member": "Cu", "r²SCAN": -2.45, "PBEsol": -2.28, "RPBE": -2.17}, {"member": "Zn", "r²SCAN": -2.33, "PBEsol": -2.19, "RPBE": -2.06}, {"member": "Ga", "r²SCAN": -2.1, "PBEsol": -1.99, "RPBE": -1.85}, {"member": "Ge", "r²SCAN": -1.98, "PBEsol": -1.87, "RPBE": -1.75}, {"member": "As", "r²SCAN": -2.05, "PBEsol": -1.93, "RPBE": -1.82}, {"member": "Se", "r²SCAN": -2.29, "PBEsol": -2.18, "RPBE": -2.08}, {"member": "Y", "note": "For Y in place of Mo, with one Mo vacancy, at the boundary: at its highest point along [1-10] the two sides have sheared by 0.6 Å, which one defect couldn't do to a wide boundary, so that barrier may depend on the cell's width. For Y as an interstitial, or on a site beside an interstitial Mo atom, at the boundary: in this narrow cell it can travel through its periodic image, by a closed row of displaced atoms or by leaving a part of itself behind, which is no lone defect's route. Such forms, and the hops whose proposed paths do so, were set aside. ", "r²SCAN": -0.43, "PBEsol": -0.46, "RPBE": -0.32}, {"member": "Zr", "note": "For Zr as an interstitial, or on a site beside an interstitial Mo atom, at the boundary: in this narrow cell it can travel through its periodic image, by a closed row of displaced atoms or by leaving a part of itself behind, which is no lone defect's route. Such forms, and the hops whose proposed paths do so, were set aside. ", "r²SCAN": -0.38, "PBEsol": -0.18, "RPBE": -0.22}, {"member": "Nb", "note": "For Nb as an interstitial, or on a site beside an interstitial Mo atom, at the boundary: its highest hop along [1-10] moves 5 atoms at once, by 9.2 Å in all, in a cell only 8.9 Å wide, so its barrier may depend on that width.", "r²SCAN": -1.13, "PBEsol": -1.12, "RPBE": -0.94}, {"member": "Mo's own atoms", "r²SCAN": -2.32, "PBEsol": -2.23, "RPBE": -2.04}, {"member": "Ru", "r²SCAN": -1.78, "PBEsol": -1.64, "RPBE": -1.5}, {"member": "Rh", "r²SCAN": -1.78, "PBEsol": -1.61, "RPBE": -1.51}, {"member": "Pd", "r²SCAN": -1.87, "PBEsol": -1.68, "RPBE": -1.56}, {"member": "Ag", "r²SCAN": -1.69, "PBEsol": -1.59, "RPBE": -1.39}, {"member": "In", "note": "For In as an interstitial, or on a site beside an interstitial Mo atom, at the boundary: its highest hop along [1-10] moves 4 atoms at once, by 7.0 Å in all, in a cell only 8.9 Å wide, so its barrier may depend on that width.", "r²SCAN": -0.92, "PBEsol": -0.88, "RPBE": -0.64}, {"member": "Sn", "note": "For Sn as an interstitial, or on a site beside an interstitial Mo atom, at the boundary: its highest hop along [1-10] moves 5 atoms at once, by 9.0 Å in all, in a cell only 8.9 Å wide, so its barrier may depend on that width.", "r²SCAN": -1.35, "PBEsol": -1.25, "RPBE": -1.08}, {"member": "Sb", "r²SCAN": -1.76, "PBEsol": -1.65, "RPBE": -1.44}, {"member": "La", "r²SCAN": -0.54, "PBEsol": -0.4, "RPBE": -0.33}, {"member": "Hf", "r²SCAN": -0.27, "PBEsol": -0.09, "RPBE": -0.12}, {"member": "Ta", "note": "For Ta as an interstitial, or on a site beside an interstitial Mo atom, at the boundary: its highest hop along [1-10] moves 5 atoms at once, by 9.2 Å in all, in a cell only 8.9 Å wide, so its barrier may depend on that width.", "r²SCAN": -1.07, "PBEsol": -1.01, "RPBE": -0.83}, {"member": "W", "r²SCAN": -2.1, "PBEsol": -1.89, "RPBE": -1.74}, {"member": "Re", "r²SCAN": -1.99, "PBEsol": -1.77, "RPBE": -1.63}, {"member": "Os", "r²SCAN": -1.58, "PBEsol": -1.41, "RPBE": -1.25}, {"member": "Ir", "r²SCAN": -1.26, "PBEsol": -1.13, "RPBE": -1.03}, {"member": "Pt", "r²SCAN": -1.41, "PBEsol": -1.27, "RPBE": -1.18}, {"member": "Au", "r²SCAN": -1.58, "PBEsol": -1.47, "RPBE": -1.28}, {"member": "Pb", "note": "For Pb as an interstitial, or on a site beside an interstitial Mo atom, at the boundary: its highest hop along [1-10] moves 4 atoms at once, by 8.1 Å in all, in a cell only 8.9 Å wide, so its barrier may depend on that width.", "r²SCAN": -0.71, "PBEsol": -0.62, "RPBE": -0.45}, {"member": "Bi", "note": "For Bi as an interstitial, or on a site beside an interstitial Mo atom, at the boundary: its highest hop along [1-10] moves 7 atoms at once, by 9.0 Å in all, in a cell only 8.9 Å wide, so its barrier may depend on that width.", "r²SCAN": -0.92, "PBEsol": -0.77, "RPBE": -0.64}], "agreement": {"margin": 0.05, "PBEsol against r²SCAN": {"on_each_member's_sign": {"agree": 52, "disagree": 0}, "on_each_pair's_order": {"agree": 1247, "disagree": 19, "too_close_to_tell": 60}, "mean_difference": 0.0915, "mean_absolute_difference_as_percent_of_the_mean_size": 8.5, "mean_absolute_difference_in_changes_between_members_as_percent_of_their_mean_size": 10.3}, "RPBE against r²SCAN": {"on_each_member's_sign": {"agree": 51, "disagree": 0, "too_close_to_tell": 1}, "on_each_pair's_order": {"agree": 1257, "disagree": 8, "too_close_to_tell": 61}, "mean_difference": 0.223, "mean_absolute_difference_as_percent_of_the_mean_size": 15.6, "mean_absolute_difference_in_changes_between_members_as_percent_of_their_mean_size": 13.7}}}, {"quantity": "activation energy of that mover's dilute flux in the easiest direction less the perfect crystal's, in eV (with the segregation energy counted)", "methods_and_checks": [{"for": ["H", "Li", "Be", "B", "C", "N", "O", "F", "Na", "Mg", "Al", "Si", "P", "S", "Cl", "Ar", "Ca", "Sc", "Ti", "V", "Ni", "Cu", "Zn", "Ga", "Ge", "As", "Se", "Y", "Zr", "Nb", "Ru", "Rh", "Pd", "Ag", "In", "Sn", "Sb", "La", "Hf", "Ta", "W", "Re", "Os", "Ir", "Pt", "Au", "Pb", "Bi"], "about": "r²SCAN forms and saddles in the DFT code, from a learned potential's search, with the other methods as single points on those structures, scaled to their own lattices. They're at 0 K, with one defect in a small periodic cell. Each activation energy counts from the lowest state in its own cell, so a boundary that binds the mover can have a higher one than the crystal and still carry more. H, B, C, N and O were made to travel only as interstitials. This sort missed its lab check, of activation energies in metals. Differences between guests in one metal were off by 0.41 eV, or 148% of their measured size. Differences between metals' self-diffusion were off by 0.50 eV, or 54% of their measured size. Most guests' measurements are of the triple product, which includes segregation, and were compared with the route's top over the guest in the perfect crystal. The median of three of our higher-energy boundaries stood for a polycrystal. Each was taken in its easiest direction, though a real polycrystal needs the harder ones too."}, {"for": ["Cr", "Mn", "Fe"], "about": "r²SCAN forms and saddles in the DFT code, from a learned potential's search, with the other methods as single points on those structures, scaled to their own lattices. They're at 0 K, with one defect in a small periodic cell. Each activation energy counts from the lowest state in its own cell, so a boundary that binds the mover can have a higher one than the crystal and still carry more. H, B, C, N and O were made to travel only as interstitials. This sort missed its lab check, of activation energies in metals. Differences between guests in one metal were off by 0.41 eV, or 148% of their measured size. Differences between metals' self-diffusion were off by 0.50 eV, or 54% of their measured size. Most guests' measurements are of the triple product, which includes segregation, and were compared with the route's top over the guest in the perfect crystal. The median of three of our higher-energy boundaries stood for a polycrystal. Each was taken in its easiest direction, though a real polycrystal needs the harder ones too."}], "members": [{"member": "H", "r²SCAN": -0.79, "PBEsol": -0.82, "RPBE": -0.76}, {"member": "Li", "r²SCAN": -3.75, "PBEsol": -3.51, "RPBE": -3.21}, {"member": "Be", "r²SCAN": -3.72, "PBEsol": -3.7, "RPBE": -3.48}, {"member": "B", "r²SCAN": -2.82, "PBEsol": -2.78, "RPBE": -2.57}, {"member": "C", "r²SCAN": -2.41, "PBEsol": -2.33, "RPBE": -2.14}, {"member": "N", "r²SCAN": -1.73, "PBEsol": -1.64, "RPBE": -1.55}, {"member": "O", "note": "For O as an interstitial, in the perfect crystal: its path is nearly flat, and in r²SCAN, PBEsol and RPBE the point that the search took for its top lies under its lowest form, so the energies count from that point, and the barrier is the size of their difference.", "r²SCAN": -1.56, "PBEsol": -1.58, "RPBE": -1.5}, {"member": "F", "r²SCAN": -2.55, "PBEsol": -2.55, "RPBE": -2.47}, {"member": "Na", "note": "For Na as an interstitial, or on a site beside an interstitial Mo atom, at the boundary: its highest hop along [1-10] moves 4 atoms at once, by 8.1 Å in all, in a cell only 8.9 Å wide, so its barrier may depend on that width.", "r²SCAN": -2.84, "PBEsol": -2.61, "RPBE": -2.36}, {"member": "Mg", "note": "For Mg as an interstitial, or on a site beside an interstitial Mo atom, at the boundary: its highest hop along [1-10] moves 4 atoms at once, by 8.3 Å in all, in a cell only 8.9 Å wide, so its barrier may depend on that width.", "r²SCAN": -2.38, "PBEsol": -2.24, "RPBE": -2.02}, {"member": "Al", "r²SCAN": -2.64, "PBEsol": -2.46, "RPBE": -2.28}, {"member": "Si", "r²SCAN": -3.42, "PBEsol": -3.2, "RPBE": -3.05}, {"member": "P", "r²SCAN": -4.59, "PBEsol": -4.28, "RPBE": -4.14}, {"member": "S", "r²SCAN": -4.41, "PBEsol": -4.38, "RPBE": -4.09}, {"member": "Cl", "r²SCAN": -4.35, "PBEsol": -4.25, "RPBE": -3.99}, {"member": "Ar", "r²SCAN": -4.0, "PBEsol": -3.81, "RPBE": -3.38}, {"member": "Ca", "r²SCAN": -2.89, "PBEsol": -2.55, "RPBE": -2.59}, {"member": "Sc", "r²SCAN": -1.99, "PBEsol": -1.69, "RPBE": -1.75}, {"member": "Ti", "note": "For Ti as an interstitial, or on a site beside an interstitial Mo atom, at the boundary: its highest hop along [1-10] moves 4 atoms at once, by 7.7 Å in all, in a cell only 8.9 Å wide, so its barrier may depend on that width.", "r²SCAN": -2.14, "PBEsol": -2.09, "RPBE": -1.81}, {"member": "V", "r²SCAN": -2.92, "PBEsol": -2.77, "RPBE": -2.45}, {"member": "Cr", "r²SCAN": -3.29, "PBEsol": -3.18, "RPBE": -2.88}, {"member": "Mn", "r²SCAN": -3.25, "PBEsol": -3.5, "RPBE": -3.08}, {"member": "Fe", "r²SCAN": -3.38, "PBEsol": -3.58, "RPBE": -3.16}, {"member": "Ni", "r²SCAN": -3.81, "PBEsol": -3.58, "RPBE": -3.29}, {"member": "Cu", "r²SCAN": -3.52, "PBEsol": -3.3, "RPBE": -3.04}, {"member": "Zn", "r²SCAN": -3.06, "PBEsol": -2.85, "RPBE": -2.61}, {"member": "Ga", "r²SCAN": -2.91, "PBEsol": -2.71, "RPBE": -2.51}, {"member": "Ge", "r²SCAN": -3.16, "PBEsol": -2.94, "RPBE": -2.76}, {"member": "As", "r²SCAN": -3.65, "PBEsol": -3.39, "RPBE": -3.23}, {"member": "Se", "r²SCAN": -4.13, "PBEsol": -3.82, "RPBE": -3.67}, {"member": "Y", "note": "For Y in place of Mo, with one Mo vacancy, at the boundary: at its highest point along [1-10] the two sides have sheared by 0.6 Å, which one defect couldn't do to a wide boundary, so that barrier may depend on the cell's width. For Y as an interstitial, or on a site beside an interstitial Mo atom, at the boundary: in this narrow cell it can travel through its periodic image, by a closed row of displaced atoms or by leaving a part of itself behind, which is no lone defect's route. Such forms, and the hops whose proposed paths do so, were set aside. ", "r²SCAN": -3.05, "PBEsol": -2.9, "RPBE": -2.78}, {"member": "Zr", "note": "For Zr as an interstitial, or on a site beside an interstitial Mo atom, at the boundary: in this narrow cell it can travel through its periodic image, by a closed row of displaced atoms or by leaving a part of itself behind, which is no lone defect's route. Such forms, and the hops whose proposed paths do so, were set aside. ", "r²SCAN": -1.89, "PBEsol": -1.6, "RPBE": -1.62}, {"member": "Nb", "note": "For Nb as an interstitial, or on a site beside an interstitial Mo atom, at the boundary: its highest hop along [1-10] moves 5 atoms at once, by 9.2 Å in all, in a cell only 8.9 Å wide, so its barrier may depend on that width.", "r²SCAN": -1.68, "PBEsol": -1.64, "RPBE": -1.44}, {"member": "Ru", "r²SCAN": -2.95, "PBEsol": -2.76, "RPBE": -2.57}, {"member": "Rh", "r²SCAN": -3.12, "PBEsol": -2.89, "RPBE": -2.7}, {"member": "Pd", "r²SCAN": -2.98, "PBEsol": -2.73, "RPBE": -2.51}, {"member": "Ag", "r²SCAN": -3.05, "PBEsol": -2.84, "RPBE": -2.72}, {"member": "In", "note": "For In as an interstitial, or on a site beside an interstitial Mo atom, at the boundary: its highest hop along [1-10] moves 4 atoms at once, by 7.0 Å in all, in a cell only 8.9 Å wide, so its barrier may depend on that width.", "r²SCAN": -2.37, "PBEsol": -2.29, "RPBE": -2.08}, {"member": "Sn", "note": "For Sn as an interstitial, or on a site beside an interstitial Mo atom, at the boundary: its highest hop along [1-10] moves 5 atoms at once, by 9.0 Å in all, in a cell only 8.9 Å wide, so its barrier may depend on that width.", "r²SCAN": -2.58, "PBEsol": -2.48, "RPBE": -2.31}, {"member": "Sb", "r²SCAN": -2.85, "PBEsol": -2.75, "RPBE": -2.54}, {"member": "La", "r²SCAN": -3.69, "PBEsol": -3.27, "RPBE": -3.31}, {"member": "Hf", "r²SCAN": -1.53, "PBEsol": -1.31, "RPBE": -1.35}, {"member": "Ta", "note": "For Ta as an interstitial, or on a site beside an interstitial Mo atom, at the boundary: its highest hop along [1-10] moves 5 atoms at once, by 9.2 Å in all, in a cell only 8.9 Å wide, so its barrier may depend on that width.", "r²SCAN": -1.47, "PBEsol": -1.42, "RPBE": -1.22}, {"member": "W", "r²SCAN": -2.1, "PBEsol": -1.9, "RPBE": -1.74}, {"member": "Re", "r²SCAN": -2.55, "PBEsol": -2.3, "RPBE": -2.15}, {"member": "Os", "r²SCAN": -2.73, "PBEsol": -2.51, "RPBE": -2.33}, {"member": "Ir", "r²SCAN": -2.74, "PBEsol": -2.54, "RPBE": -2.39}, {"member": "Pt", "r²SCAN": -2.8, "PBEsol": -2.59, "RPBE": -2.44}, {"member": "Au", "r²SCAN": -2.91, "PBEsol": -2.74, "RPBE": -2.59}, {"member": "Pb", "note": "For Pb as an interstitial, or on a site beside an interstitial Mo atom, at the boundary: its highest hop along [1-10] moves 4 atoms at once, by 8.1 Å in all, in a cell only 8.9 Å wide, so its barrier may depend on that width.", "r²SCAN": -2.61, "PBEsol": -2.49, "RPBE": -2.32}, {"member": "Bi", "note": "For Bi as an interstitial, or on a site beside an interstitial Mo atom, at the boundary: its highest hop along [1-10] moves 7 atoms at once, by 9.0 Å in all, in a cell only 8.9 Å wide, so its barrier may depend on that width.", "r²SCAN": -2.89, "PBEsol": -2.73, "RPBE": -2.59}], "agreement": {"margin": 0.05, "PBEsol against r²SCAN": {"on_each_member's_sign": {"agree": 51, "disagree": 0}, "on_each_pair's_order": {"agree": 1170, "disagree": 15, "too_close_to_tell": 90}, "mean_difference": 0.154, "mean_absolute_difference_as_percent_of_the_mean_size": 6.0, "mean_absolute_difference_in_changes_between_members_as_percent_of_their_mean_size": 14.9}, "RPBE against r²SCAN": {"on_each_member's_sign": {"agree": 51, "disagree": 0}, "on_each_pair's_order": {"agree": 1169, "disagree": 18, "too_close_to_tell": 88}, "mean_difference": 0.335, "mean_absolute_difference_as_percent_of_the_mean_size": 11.7, "mean_absolute_difference_in_changes_between_members_as_percent_of_their_mean_size": 14.8}}}]}